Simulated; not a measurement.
{"series": "Thermal ALD on NiSi(111) with SiHCl3 and then H2", "what_changes": "the metal's precursor", "about": "These values are gathered from the members' own records, and the series may have further members that aren't given here. A pair of members is compared in the methods that have both. The methods disagree on it if two put it in opposite orders, each by more than any stated margin, and it's otherwise too close to tell if one is within that margin. Signs are counted likewise. A percentage is null where the mean size is within the margin. Agreement between methods doesn't show that they're right.", "quantities": [{"quantity": "the lowest temperature at which the precursor by itself goes on depositing its metal, or a carbide, nitride, oxide or phosphide of it, in K", "methods_and_checks": ["Our own mean-field simulations of thermal ALD on one face of the film, every 25 °C from 50 to 650 °C, with rate constants from plane-wave DFT: rev-vdW-DF2's structures and vibrations, and each functional's single points. Doses are 10 Pa of the precursor for 2 s and 100 Pa of each co-reactant for 10 s. optB88-vdW is close kin to rev-vdW-DF2, and RPBE has no dispersion, which can give a molecule a false barrier to landing. The model has only the film's own surface and buries free carbon only where a quantity says so, so it can miss the decomposition that ends a real window. It assumes that by-products never return, so that an uphill cycle can run, that a dose of Si or B limits itself, and that just one layer of a compound film can react in a cycle, and mixes freely. It also assumes that H and a co-reactant's own species don't crowd the precursor's, though in DFT's layers they do. Many windows rest on that, so a note gives rev-vdW-DF2's value with shared crowding where it differs. Each cycle has its own list of steps, whose choice can change a carbon-bearing precursor's growth hundreds of times, and decide whether there is any. A full layer can jam, since a step's products need their whole size in it, which can give a false lack of growth. Growth can be very sensitive to those sizes: making one residue 7% smaller cut one cycle's a hundredfold, and giving fragments that differ only in H their own sizes, in place of one, moved some onsets by over 200 K, in several functionals alike. Growth counts as the film's where it's near its composition, the precursor doesn't go on depositing with its residues, and no one foreign solid stays favoured, with over one atom a nm² of its foreign elements on the face, through all the doses (in unlimited growth, the precursor's) of the last cycle, or of most of the last ones where they swing. One usually is after some dose, so a real film may be impure. Growth doesn't count as self-limited where a longer dose of the precursor, or of a co-reactant with Al or Zn, was found to raise the deposit steeply, to several layers. All four functionals put every checked deposition from a halide, a carbonyl or RuO4 too far uphill, by about half of its enthalpy's mean size, so a lack of growth, or etching, may be false even where they agree. This model missed our pass mark against published processes (70% of each outcome right, and temperatures within 50 K, better than guessing their median and 75% in order). So did an earlier version, whose cases guided its changes. It ran at its own doses, on flat faces, and is fitted to no case, but wasn't built blind to any. Growth counted, self-limited or not, at any temperature that the paper tried, unless one foreign solid stayed favoured. The figures are rev-vdW-DF2's. Its new cases are too few for a pass. Of 6 processes that grew the metal, it grew it in 3, but all of those are just old cases with one more dose. In 6 that grew an oxide or a nitride, it grew no metal, but nothing else either. For 7 precursors, its temperatures of decomposition were a mean 219 K from the published ones (42% of the absolute temperature; +162 K with its sign), or 120 K (23%; +40 K) if their carbon can become graphite, against 85 K for guessing their median. Many of the published ones are only upper bounds, and one is disputed. On the old cases, which are no test of the changes, it grew the metal in 19 of the 24 that did (RPBE in 4, and rev-vdW-DF2 in 2 if every adsorbate crowds every other), and wrongly in 3 of the 11 that didn't. It was off by 78 K (16%; +58 K) in 18 lowest reported temperatures of growth, against 47 K for guessing, and by 267 K (50%; +255 K) in 8 of decomposition, or 126 K (24%; +37 K) with graphite, against 86 K. Temperatures outside 50 to 650 °C count as those ends, and without graphite 9 of the 15 precursors didn't decompose below 650 °C. Most of the processes that grew the metal burn the ligands of Ru, Rh or Ir, and none confirms the model's growth from a chloride, or of a silicide or an aluminide. The model also missed our pass mark on published processes for Co, Cu, Ni, Pt, W and four nitrides, with no silicide or aluminide among them. They were listed beforehand, but the model was then changed after runs on closely related cycles, and a few weren't calculated. In rev-vdW-DF2 it grew the metal in 13 of 15 that did (7 if every adsorbate crowds every other, and 4 in RPBE), though two of those were only a Cu precursor's own decomposition. The count stayed at 13 until more of nitrogen's steps were added, which made it 14, but that came after these results had been seen, so the gain is no test. It grew the metal in just 2 of 12 more that had been set aside as poorer tests. It grew a conducting nitride in 2 of 10 that did, and only from 450 °C. Of 28 that gave an oxide, another nitride or nothing, it wrongly grew the conductor in 11 (4 with that crowding), and nothing in 14. With O₂ or O₃ as the only co-reactant, all 12 processes of Co, Cu, Ni and W really gave oxides, but it gave the metal in 7. It was off by a mean 122 K (23% of the absolute temperature; +89 K with its sign) in 11 lowest reported temperatures of growth, most of all on the nitrides, against 79 K for guessing their median. In 11 temperatures of decomposition, many only bounds and none on Cu or Ni, it was off by 264 K (51%; +264 K), or 135 K (26%; +84 K) with graphite, against 66 K. Those figures count as 650 °C the 2 that didn't grow below that, and the 7 that didn't decompose (1 with graphite)."], "members": [{"member": "Ni(CH2CHCH2)2", "note": "With shared crowding, 673 K. Any metal from the precursor by itself grows at this compound face's rates, though it would soon cover the face, so such growth may be false. The precursor's carbon has no sink in the model's main runs, so any that stays shuts the face, and limits the growth by assumption. A lack of deposition by the precursor alone, or a window's upper end, is therefore no sign that it's stable. In the other limit, if its carbon can also become graphite with no barrier, which may be too easy, the precursor alone first goes on depositing at 325 °C in rev-vdW-DF2. Only bare C atoms and chains become graphite, so any other fragments can jam the face, and delay that by over 100 K.", "rev-vdW-DF2": 573.0, "RPBE": 648.0}, {"member": "Ni(CH2CHCH2)Cp", "note": "No temperature can be given in rev-vdW-DF2, r²SCAN+rVV10, optB88-vdW and RPBE. The precursor's carbon has no sink in the model's main runs, so any that stays shuts the face, and limits the growth by assumption. A lack of deposition by the precursor alone, or a window's upper end, is therefore no sign that it's stable. In the other limit, if its carbon can also become graphite with no barrier, which may be too easy, the precursor alone still stops up to 650 °C in rev-vdW-DF2. Other residues, or fragments that don't reach bare C, can still shut the face, so that is no sign of stability either."}, {"member": "Ni(CO)4", "note": "No temperature can be given in RPBE. Any metal from the precursor by itself grows at this compound face's rates, though it would soon cover the face, so such growth may be false. The precursor's carbon has no sink in the model's main runs, so any that stays shuts the face, and limits the growth by assumption. A lack of deposition by the precursor alone, or a window's upper end, is therefore no sign that it's stable. In the other limit, if its carbon can also become graphite with no barrier, which may be too easy, the precursor alone first goes on depositing at 250 °C in rev-vdW-DF2. Only bare C atoms and chains become graphite, so any other fragments can jam the face, and delay that by over 100 K.", "rev-vdW-DF2": 523.0, "r²SCAN+rVV10": 548.0, "optB88-vdW": 548.0}, {"member": "Ni(EtCp)2", "note": "No temperature can be given in RPBE. With shared crowding, none. Any metal from the precursor by itself grows at this compound face's rates, though it would soon cover the face, so such growth may be false. The precursor's carbon has no sink in the model's main runs, so any that stays shuts the face, and limits the growth by assumption. A lack of deposition by the precursor alone, or a window's upper end, is therefore no sign that it's stable. In the other limit, if its carbon can also become graphite with no barrier, which may be too easy, the precursor alone first goes on depositing at 325 °C in rev-vdW-DF2. Only bare C atoms and chains become graphite, so any other fragments can jam the face, and delay that by over 100 K.", "r²SCAN+rVV10": 698.0, "optB88-vdW": 573.0}, {"member": "Ni(Me-amd)2", "note": "With shared crowding, 448 K. Any metal from the precursor by itself grows at this compound face's rates, though it would soon cover the face, so such growth may be false. As the precursor lands, a ligand already lets go of much of its hold on the metal, so its binding includes that, and its first barriers aren't those of the whole molecule. Whether a search finds such a form is partly chance, and can make similar precursors' binding differ by over 2 eV. The precursor's carbon has no sink in the model's main runs, so any that stays shuts the face, and limits the growth by assumption. A lack of deposition by the precursor alone, or a window's upper end, is therefore no sign that it's stable. In the other limit, if its carbon can also become graphite with no barrier, which may be too easy, the precursor alone first goes on depositing at 150 °C in rev-vdW-DF2. Only bare C atoms and chains become graphite, so any other fragments can jam the face, and delay that by over 100 K.", "rev-vdW-DF2": 423.0, "r²SCAN+rVV10": 423.0, "optB88-vdW": 448.0, "RPBE": 523.0}, {"member": "Ni(PF3)4", "note": "None up to 923 K in rev-vdW-DF2, r²SCAN+rVV10, optB88-vdW and RPBE."}, {"member": "Ni(acac)2", "note": "No temperature can be given in rev-vdW-DF2, r²SCAN+rVV10 and RPBE. With shared crowding, 823 K. Any metal from the precursor by itself grows at this compound face's rates, though it would soon cover the face, so such growth may be false. The precursor's carbon has no sink in the model's main runs, so any that stays shuts the face, and limits the growth by assumption. A lack of deposition by the precursor alone, or a window's upper end, is therefore no sign that it's stable. In the other limit, if its carbon can also become graphite with no barrier, which may be too easy, the precursor alone still stops up to 650 °C in rev-vdW-DF2. Other residues, or fragments that don't reach bare C, can still shut the face, so that is no sign of stability either. Near or below the simulated amounts of O*, DFT's layers rebuild the face or react, so their saturation is unsure, and a real face may go on reacting.", "optB88-vdW": 923.0}, {"member": "Ni(dmap)2", "note": "No temperature can be given in rev-vdW-DF2, r²SCAN+rVV10, optB88-vdW and RPBE. As the precursor lands, a ligand already lets go of much of its hold on the metal, so its binding includes that, and its first barriers aren't those of the whole molecule. Whether a search finds such a form is partly chance, and can make similar precursors' binding differ by over 2 eV. The precursor's carbon has no sink in the model's main runs, so any that stays shuts the face, and limits the growth by assumption. A lack of deposition by the precursor alone, or a window's upper end, is therefore no sign that it's stable. In the other limit, if its carbon can also become graphite with no barrier, which may be too easy, the precursor alone still stops up to 650 °C in rev-vdW-DF2. Other residues, or fragments that don't reach bare C, can still shut the face, so that is no sign of stability either. Near or below the simulated amounts of O*, DFT's layers rebuild the face or react, so their saturation is unsure, and a real face may go on reacting."}, {"member": "Ni(iPr-amd)2", "note": "No temperature can be given in rev-vdW-DF2, r²SCAN+rVV10 and RPBE. With shared crowding, 648 K. Any metal from the precursor by itself grows at this compound face's rates, though it would soon cover the face, so such growth may be false. At 550 to 600 °C in optB88-vdW the deposit rises in step with the precursor's dose, though the precursor alone deposits almost nothing. That run has only the shared steps, and may crowd the precursor's own O, N or Si differently, so either result may be false. As the precursor lands, a ligand already lets go of much of its hold on the metal, so its binding includes that, and its first barriers aren't those of the whole molecule. Whether a search finds such a form is partly chance, and can make similar precursors' binding differ by over 2 eV. The precursor's carbon has no sink in the model's main runs, so any that stays shuts the face, and limits the growth by assumption. A lack of deposition by the precursor alone, or a window's upper end, is therefore no sign that it's stable. In the other limit, if its carbon can also become graphite with no barrier, which may be too easy, the precursor alone first goes on depositing at 375 °C in rev-vdW-DF2. Only bare C atoms and chains become graphite, so any other fragments can jam the face, and delay that by over 100 K.", "optB88-vdW": 748.0}, {"member": "Ni(iPr-dad)2", "note": "No temperature can be given in r²SCAN+rVV10 and RPBE. With shared crowding, 673 K. Any metal from the precursor by itself grows at this compound face's rates, though it would soon cover the face, so such growth may be false. The precursor's carbon has no sink in the model's main runs, so any that stays shuts the face, and limits the growth by assumption. A lack of deposition by the precursor alone, or a window's upper end, is therefore no sign that it's stable. In the other limit, if its carbon can also become graphite with no barrier, which may be too easy, the precursor alone first goes on depositing at 375 °C in rev-vdW-DF2. Only bare C atoms and chains become graphite, so any other fragments can jam the face, and delay that by over 100 K.", "rev-vdW-DF2": 873.0, "optB88-vdW": 873.0}, {"member": "Ni(tmeda)Cl2", "note": "No temperature can be given in r²SCAN+rVV10 and RPBE. With shared crowding, 898 K. Any metal from the precursor by itself grows at this compound face's rates, though it would soon cover the face, so such growth may be false. The precursor's carbon has no sink in the model's main runs, so any that stays shuts the face, and limits the growth by assumption. A lack of deposition by the precursor alone, or a window's upper end, is therefore no sign that it's stable. In the other limit, if its carbon can also become graphite with no barrier, which may be too easy, the precursor alone first goes on depositing at 650 °C in rev-vdW-DF2. Only bare C atoms and chains become graphite, so any other fragments can jam the face, and delay that by over 100 K. Each functional takes free Ni(tmeda)Cl2 at its own lowest spin, with 0 unpaired electrons in rev-vdW-DF2, but 2 in r²SCAN+rVV10 and 2 in RPBE. On the face they all began from rev-vdW-DF2's spin, so one that favours another may bind it too weakly, by up to several tenths of an eV.", "rev-vdW-DF2": 923.0, "optB88-vdW": 873.0}, {"member": "NiCl2", "note": "For this halide the functionals may err downhill. rev-vdW-DF2's enthalpy of NiCl2(g) → Ni(s) + Cl2(g) at 25 °C is 0.29 eV, 63% under CCSD(T)'s 0.78 (which uses the metal's measured sublimation), and optB88-vdW's is near it. So their growth, above all by the precursor alone, may be false or begin too cold. Any metal from the precursor by itself grows at this compound face's rates, though it would soon cover the face, so such growth may be false. In rev-vdW-DF2 NiCl2's dose is over 10,000 times its vapour pressure at 50 to 275 °C, so it would probably just condense there. The model doesn't let it, so any growth there may be false.", "rev-vdW-DF2": 473.0, "r²SCAN+rVV10": 923.0, "optB88-vdW": 498.0, "RPBE": 923.0}, {"member": "NiCp(NO)", "note": "No temperature can be given in rev-vdW-DF2, r²SCAN+rVV10, optB88-vdW and RPBE. With shared crowding, 823 K. The precursor's carbon has no sink in the model's main runs, so any that stays shuts the face, and limits the growth by assumption. A lack of deposition by the precursor alone, or a window's upper end, is therefore no sign that it's stable. In the other limit, if its carbon can also become graphite with no barrier, which may be too easy, the precursor alone still stops up to 650 °C in rev-vdW-DF2. Other residues, or fragments that don't reach bare C, can still shut the face, so that is no sign of stability either. Near or below the simulated amounts of N* and O*, DFT's layers rebuild the face or react, so their saturation is unsure, and a real face may go on reacting."}, {"member": "NiCp2", "note": "No temperature can be given in rev-vdW-DF2, r²SCAN+rVV10, optB88-vdW and RPBE. With shared crowding, 898 K. The precursor's carbon has no sink in the model's main runs, so any that stays shuts the face, and limits the growth by assumption. A lack of deposition by the precursor alone, or a window's upper end, is therefore no sign that it's stable. In the other limit, if its carbon can also become graphite with no barrier, which may be too easy, the precursor alone first goes on depositing at 525 °C in rev-vdW-DF2. Only bare C atoms and chains become graphite, so any other fragments can jam the face, and delay that by over 100 K."}]}, {"quantity": "the lowest temperature at which one dose of the precursor by itself leaves a C atom a nm² in broken ligands, in K", "methods_and_checks": ["Our own mean-field simulations of thermal ALD on one face of the film, every 25 °C from 50 to 650 °C, with rate constants from plane-wave DFT: rev-vdW-DF2's structures and vibrations, and each functional's single points. Doses are 10 Pa of the precursor for 2 s and 100 Pa of each co-reactant for 10 s. optB88-vdW is close kin to rev-vdW-DF2, and RPBE has no dispersion, which can give a molecule a false barrier to landing. The model has only the film's own surface and buries free carbon only where a quantity says so, so it can miss the decomposition that ends a real window. It assumes that by-products never return, so that an uphill cycle can run, that a dose of Si or B limits itself, and that just one layer of a compound film can react in a cycle, and mixes freely. It also assumes that H and a co-reactant's own species don't crowd the precursor's, though in DFT's layers they do. Many windows rest on that, so a note gives rev-vdW-DF2's value with shared crowding where it differs. Each cycle has its own list of steps, whose choice can change a carbon-bearing precursor's growth hundreds of times, and decide whether there is any. A full layer can jam, since a step's products need their whole size in it, which can give a false lack of growth. Growth can be very sensitive to those sizes: making one residue 7% smaller cut one cycle's a hundredfold, and giving fragments that differ only in H their own sizes, in place of one, moved some onsets by over 200 K, in several functionals alike. Growth counts as the film's where it's near its composition, the precursor doesn't go on depositing with its residues, and no one foreign solid stays favoured, with over one atom a nm² of its foreign elements on the face, through all the doses (in unlimited growth, the precursor's) of the last cycle, or of most of the last ones where they swing. One usually is after some dose, so a real film may be impure. Growth doesn't count as self-limited where a longer dose of the precursor, or of a co-reactant with Al or Zn, was found to raise the deposit steeply, to several layers. All four functionals put every checked deposition from a halide, a carbonyl or RuO4 too far uphill, by about half of its enthalpy's mean size, so a lack of growth, or etching, may be false even where they agree. This model missed our pass mark against published processes (70% of each outcome right, and temperatures within 50 K, better than guessing their median and 75% in order). So did an earlier version, whose cases guided its changes. It ran at its own doses, on flat faces, and is fitted to no case, but wasn't built blind to any. Growth counted, self-limited or not, at any temperature that the paper tried, unless one foreign solid stayed favoured. The figures are rev-vdW-DF2's. Its new cases are too few for a pass. Of 6 processes that grew the metal, it grew it in 3, but all of those are just old cases with one more dose. In 6 that grew an oxide or a nitride, it grew no metal, but nothing else either. For 7 precursors, its temperatures of decomposition were a mean 219 K from the published ones (42% of the absolute temperature; +162 K with its sign), or 120 K (23%; +40 K) if their carbon can become graphite, against 85 K for guessing their median. Many of the published ones are only upper bounds, and one is disputed. On the old cases, which are no test of the changes, it grew the metal in 19 of the 24 that did (RPBE in 4, and rev-vdW-DF2 in 2 if every adsorbate crowds every other), and wrongly in 3 of the 11 that didn't. It was off by 78 K (16%; +58 K) in 18 lowest reported temperatures of growth, against 47 K for guessing, and by 267 K (50%; +255 K) in 8 of decomposition, or 126 K (24%; +37 K) with graphite, against 86 K. Temperatures outside 50 to 650 °C count as those ends, and without graphite 9 of the 15 precursors didn't decompose below 650 °C. Most of the processes that grew the metal burn the ligands of Ru, Rh or Ir, and none confirms the model's growth from a chloride, or of a silicide or an aluminide. The model also missed our pass mark on published processes for Co, Cu, Ni, Pt, W and four nitrides, with no silicide or aluminide among them. They were listed beforehand, but the model was then changed after runs on closely related cycles, and a few weren't calculated. In rev-vdW-DF2 it grew the metal in 13 of 15 that did (7 if every adsorbate crowds every other, and 4 in RPBE), though two of those were only a Cu precursor's own decomposition. The count stayed at 13 until more of nitrogen's steps were added, which made it 14, but that came after these results had been seen, so the gain is no test. It grew the metal in just 2 of 12 more that had been set aside as poorer tests. It grew a conducting nitride in 2 of 10 that did, and only from 450 °C. Of 28 that gave an oxide, another nitride or nothing, it wrongly grew the conductor in 11 (4 with that crowding), and nothing in 14. With O₂ or O₃ as the only co-reactant, all 12 processes of Co, Cu, Ni and W really gave oxides, but it gave the metal in 7. It was off by a mean 122 K (23% of the absolute temperature; +89 K with its sign) in 11 lowest reported temperatures of growth, most of all on the nitrides, against 79 K for guessing their median. In 11 temperatures of decomposition, many only bounds and none on Cu or Ni, it was off by 264 K (51%; +264 K), or 135 K (26%; +84 K) with graphite, against 66 K. Those figures count as 650 °C the 2 that didn't grow below that, and the 7 that didn't decompose (1 with graphite)."], "members": [{"member": "Ni(CH2CHCH2)2", "note": "Perhaps lower in rev-vdW-DF2, r²SCAN+rVV10, optB88-vdW and RPBE. With shared crowding, 548 K. Any metal from the precursor by itself grows at this compound face's rates, though it would soon cover the face, so such growth may be false. The precursor's carbon has no sink in the model's main runs, so any that stays shuts the face, and limits the growth by assumption. A lack of deposition by the precursor alone, or a window's upper end, is therefore no sign that it's stable. In the other limit, if its carbon can also become graphite with no barrier, which may be too easy, the precursor alone first goes on depositing at 325 °C in rev-vdW-DF2. Only bare C atoms and chains become graphite, so any other fragments can jam the face, and delay that by over 100 K.", "rev-vdW-DF2": 323.0, "r²SCAN+rVV10": 323.0, "optB88-vdW": 323.0, "RPBE": 323.0}, {"member": "Ni(CH2CHCH2)Cp", "note": "Perhaps lower in rev-vdW-DF2, r²SCAN+rVV10 and optB88-vdW. With shared crowding, 473 K. The precursor's carbon has no sink in the model's main runs, so any that stays shuts the face, and limits the growth by assumption. A lack of deposition by the precursor alone, or a window's upper end, is therefore no sign that it's stable. In the other limit, if its carbon can also become graphite with no barrier, which may be too easy, the precursor alone still stops up to 650 °C in rev-vdW-DF2. Other residues, or fragments that don't reach bare C, can still shut the face, so that is no sign of stability either.", "rev-vdW-DF2": 323.0, "r²SCAN+rVV10": 323.0, "optB88-vdW": 323.0, "RPBE": 448.0}, {"member": "Ni(CO)4", "note": "None up to 923 K in rev-vdW-DF2, r²SCAN+rVV10, optB88-vdW and RPBE. Any metal from the precursor by itself grows at this compound face's rates, though it would soon cover the face, so such growth may be false. The precursor's carbon has no sink in the model's main runs, so any that stays shuts the face, and limits the growth by assumption. A lack of deposition by the precursor alone, or a window's upper end, is therefore no sign that it's stable. In the other limit, if its carbon can also become graphite with no barrier, which may be too easy, the precursor alone first goes on depositing at 250 °C in rev-vdW-DF2. Only bare C atoms and chains become graphite, so any other fragments can jam the face, and delay that by over 100 K."}, {"member": "Ni(EtCp)2", "note": "None up to 923 K in RPBE. Perhaps lower in rev-vdW-DF2, r²SCAN+rVV10 and optB88-vdW. Any metal from the precursor by itself grows at this compound face's rates, though it would soon cover the face, so such growth may be false. The precursor's carbon has no sink in the model's main runs, so any that stays shuts the face, and limits the growth by assumption. A lack of deposition by the precursor alone, or a window's upper end, is therefore no sign that it's stable. In the other limit, if its carbon can also become graphite with no barrier, which may be too easy, the precursor alone first goes on depositing at 325 °C in rev-vdW-DF2. Only bare C atoms and chains become graphite, so any other fragments can jam the face, and delay that by over 100 K.", "rev-vdW-DF2": 323.0, "r²SCAN+rVV10": 323.0, "optB88-vdW": 323.0}, {"member": "Ni(Me-amd)2", "note": "Perhaps lower in rev-vdW-DF2, r²SCAN+rVV10, optB88-vdW and RPBE. Any metal from the precursor by itself grows at this compound face's rates, though it would soon cover the face, so such growth may be false. As the precursor lands, a ligand already lets go of much of its hold on the metal, so its binding includes that, and its first barriers aren't those of the whole molecule. Whether a search finds such a form is partly chance, and can make similar precursors' binding differ by over 2 eV. The precursor's carbon has no sink in the model's main runs, so any that stays shuts the face, and limits the growth by assumption. A lack of deposition by the precursor alone, or a window's upper end, is therefore no sign that it's stable. In the other limit, if its carbon can also become graphite with no barrier, which may be too easy, the precursor alone first goes on depositing at 150 °C in rev-vdW-DF2. Only bare C atoms and chains become graphite, so any other fragments can jam the face, and delay that by over 100 K.", "rev-vdW-DF2": 323.0, "r²SCAN+rVV10": 323.0, "optB88-vdW": 323.0, "RPBE": 323.0}, {"member": "Ni(acac)2", "note": "None up to 923 K in RPBE. Perhaps lower in rev-vdW-DF2, r²SCAN+rVV10 and optB88-vdW. Any metal from the precursor by itself grows at this compound face's rates, though it would soon cover the face, so such growth may be false. The precursor's carbon has no sink in the model's main runs, so any that stays shuts the face, and limits the growth by assumption. A lack of deposition by the precursor alone, or a window's upper end, is therefore no sign that it's stable. In the other limit, if its carbon can also become graphite with no barrier, which may be too easy, the precursor alone still stops up to 650 °C in rev-vdW-DF2. Other residues, or fragments that don't reach bare C, can still shut the face, so that is no sign of stability either. Near or below the simulated amounts of O*, DFT's layers rebuild the face or react, so their saturation is unsure, and a real face may go on reacting.", "rev-vdW-DF2": 323.0, "r²SCAN+rVV10": 323.0, "optB88-vdW": 323.0}, {"member": "Ni(dmap)2", "note": "Perhaps lower in rev-vdW-DF2, r²SCAN+rVV10 and optB88-vdW. With shared crowding, 448 K. As the precursor lands, a ligand already lets go of much of its hold on the metal, so its binding includes that, and its first barriers aren't those of the whole molecule. Whether a search finds such a form is partly chance, and can make similar precursors' binding differ by over 2 eV. The precursor's carbon has no sink in the model's main runs, so any that stays shuts the face, and limits the growth by assumption. A lack of deposition by the precursor alone, or a window's upper end, is therefore no sign that it's stable. In the other limit, if its carbon can also become graphite with no barrier, which may be too easy, the precursor alone still stops up to 650 °C in rev-vdW-DF2. Other residues, or fragments that don't reach bare C, can still shut the face, so that is no sign of stability either. Near or below the simulated amounts of O*, DFT's layers rebuild the face or react, so their saturation is unsure, and a real face may go on reacting.", "rev-vdW-DF2": 323.0, "r²SCAN+rVV10": 323.0, "optB88-vdW": 323.0}, {"member": "Ni(iPr-amd)2", "note": "None up to 923 K in RPBE. Perhaps lower in rev-vdW-DF2, r²SCAN+rVV10 and optB88-vdW. Any metal from the precursor by itself grows at this compound face's rates, though it would soon cover the face, so such growth may be false. At 550 to 600 °C in optB88-vdW the deposit rises in step with the precursor's dose, though the precursor alone deposits almost nothing. That run has only the shared steps, and may crowd the precursor's own O, N or Si differently, so either result may be false. As the precursor lands, a ligand already lets go of much of its hold on the metal, so its binding includes that, and its first barriers aren't those of the whole molecule. Whether a search finds such a form is partly chance, and can make similar precursors' binding differ by over 2 eV. The precursor's carbon has no sink in the model's main runs, so any that stays shuts the face, and limits the growth by assumption. A lack of deposition by the precursor alone, or a window's upper end, is therefore no sign that it's stable. In the other limit, if its carbon can also become graphite with no barrier, which may be too easy, the precursor alone first goes on depositing at 375 °C in rev-vdW-DF2. Only bare C atoms and chains become graphite, so any other fragments can jam the face, and delay that by over 100 K.", "rev-vdW-DF2": 323.0, "r²SCAN+rVV10": 323.0, "optB88-vdW": 323.0}, {"member": "Ni(iPr-dad)2", "note": "None up to 923 K in RPBE. Perhaps lower in rev-vdW-DF2, r²SCAN+rVV10 and optB88-vdW. Any metal from the precursor by itself grows at this compound face's rates, though it would soon cover the face, so such growth may be false. The precursor's carbon has no sink in the model's main runs, so any that stays shuts the face, and limits the growth by assumption. A lack of deposition by the precursor alone, or a window's upper end, is therefore no sign that it's stable. In the other limit, if its carbon can also become graphite with no barrier, which may be too easy, the precursor alone first goes on depositing at 375 °C in rev-vdW-DF2. Only bare C atoms and chains become graphite, so any other fragments can jam the face, and delay that by over 100 K.", "rev-vdW-DF2": 323.0, "r²SCAN+rVV10": 323.0, "optB88-vdW": 323.0}, {"member": "Ni(tmeda)Cl2", "note": "None up to 923 K in rev-vdW-DF2, r²SCAN+rVV10, optB88-vdW and RPBE. Any metal from the precursor by itself grows at this compound face's rates, though it would soon cover the face, so such growth may be false. The precursor's carbon has no sink in the model's main runs, so any that stays shuts the face, and limits the growth by assumption. A lack of deposition by the precursor alone, or a window's upper end, is therefore no sign that it's stable. In the other limit, if its carbon can also become graphite with no barrier, which may be too easy, the precursor alone first goes on depositing at 650 °C in rev-vdW-DF2. Only bare C atoms and chains become graphite, so any other fragments can jam the face, and delay that by over 100 K. Each functional takes free Ni(tmeda)Cl2 at its own lowest spin, with 0 unpaired electrons in rev-vdW-DF2, but 2 in r²SCAN+rVV10 and 2 in RPBE. On the face they all began from rev-vdW-DF2's spin, so one that favours another may bind it too weakly, by up to several tenths of an eV."}, {"member": "NiCp(NO)", "note": "With shared crowding, 548 K. The precursor's carbon has no sink in the model's main runs, so any that stays shuts the face, and limits the growth by assumption. A lack of deposition by the precursor alone, or a window's upper end, is therefore no sign that it's stable. In the other limit, if its carbon can also become graphite with no barrier, which may be too easy, the precursor alone still stops up to 650 °C in rev-vdW-DF2. Other residues, or fragments that don't reach bare C, can still shut the face, so that is no sign of stability either. Near or below the simulated amounts of N* and O*, DFT's layers rebuild the face or react, so their saturation is unsure, and a real face may go on reacting.", "rev-vdW-DF2": 373.0, "r²SCAN+rVV10": 373.0, "optB88-vdW": 373.0, "RPBE": 448.0}, {"member": "NiCp2", "note": "None up to 923 K in RPBE. Perhaps lower in rev-vdW-DF2, r²SCAN+rVV10 and optB88-vdW. The precursor's carbon has no sink in the model's main runs, so any that stays shuts the face, and limits the growth by assumption. A lack of deposition by the precursor alone, or a window's upper end, is therefore no sign that it's stable. In the other limit, if its carbon can also become graphite with no barrier, which may be too easy, the precursor alone first goes on depositing at 525 °C in rev-vdW-DF2. Only bare C atoms and chains become graphite, so any other fragments can jam the face, and delay that by over 100 K.", "rev-vdW-DF2": 323.0, "r²SCAN+rVV10": 323.0, "optB88-vdW": 323.0}]}, {"quantity": "the lowest temperature at which the precursor by itself goes on depositing if its carbon can also become graphite with no barrier, in K", "methods_and_checks": ["Our own mean-field simulations of thermal ALD on one face of the film, every 25 °C from 50 to 650 °C, with rate constants from plane-wave DFT: rev-vdW-DF2's structures and vibrations, and each functional's single points. Doses are 10 Pa of the precursor for 2 s and 100 Pa of each co-reactant for 10 s. optB88-vdW is close kin to rev-vdW-DF2, and RPBE has no dispersion, which can give a molecule a false barrier to landing. The model has only the film's own surface and buries free carbon only where a quantity says so, so it can miss the decomposition that ends a real window. It assumes that by-products never return, so that an uphill cycle can run, that a dose of Si or B limits itself, and that just one layer of a compound film can react in a cycle, and mixes freely. It also assumes that H and a co-reactant's own species don't crowd the precursor's, though in DFT's layers they do. Many windows rest on that, so a note gives rev-vdW-DF2's value with shared crowding where it differs. Each cycle has its own list of steps, whose choice can change a carbon-bearing precursor's growth hundreds of times, and decide whether there is any. A full layer can jam, since a step's products need their whole size in it, which can give a false lack of growth. Growth can be very sensitive to those sizes: making one residue 7% smaller cut one cycle's a hundredfold, and giving fragments that differ only in H their own sizes, in place of one, moved some onsets by over 200 K, in several functionals alike. Growth counts as the film's where it's near its composition, the precursor doesn't go on depositing with its residues, and no one foreign solid stays favoured, with over one atom a nm² of its foreign elements on the face, through all the doses (in unlimited growth, the precursor's) of the last cycle, or of most of the last ones where they swing. One usually is after some dose, so a real film may be impure. Growth doesn't count as self-limited where a longer dose of the precursor, or of a co-reactant with Al or Zn, was found to raise the deposit steeply, to several layers. All four functionals put every checked deposition from a halide, a carbonyl or RuO4 too far uphill, by about half of its enthalpy's mean size, so a lack of growth, or etching, may be false even where they agree. This model missed our pass mark against published processes (70% of each outcome right, and temperatures within 50 K, better than guessing their median and 75% in order). So did an earlier version, whose cases guided its changes. It ran at its own doses, on flat faces, and is fitted to no case, but wasn't built blind to any. Growth counted, self-limited or not, at any temperature that the paper tried, unless one foreign solid stayed favoured. The figures are rev-vdW-DF2's. Its new cases are too few for a pass. Of 6 processes that grew the metal, it grew it in 3, but all of those are just old cases with one more dose. In 6 that grew an oxide or a nitride, it grew no metal, but nothing else either. For 7 precursors, its temperatures of decomposition were a mean 219 K from the published ones (42% of the absolute temperature; +162 K with its sign), or 120 K (23%; +40 K) if their carbon can become graphite, against 85 K for guessing their median. Many of the published ones are only upper bounds, and one is disputed. On the old cases, which are no test of the changes, it grew the metal in 19 of the 24 that did (RPBE in 4, and rev-vdW-DF2 in 2 if every adsorbate crowds every other), and wrongly in 3 of the 11 that didn't. It was off by 78 K (16%; +58 K) in 18 lowest reported temperatures of growth, against 47 K for guessing, and by 267 K (50%; +255 K) in 8 of decomposition, or 126 K (24%; +37 K) with graphite, against 86 K. Temperatures outside 50 to 650 °C count as those ends, and without graphite 9 of the 15 precursors didn't decompose below 650 °C. Most of the processes that grew the metal burn the ligands of Ru, Rh or Ir, and none confirms the model's growth from a chloride, or of a silicide or an aluminide. The model also missed our pass mark on published processes for Co, Cu, Ni, Pt, W and four nitrides, with no silicide or aluminide among them. They were listed beforehand, but the model was then changed after runs on closely related cycles, and a few weren't calculated. In rev-vdW-DF2 it grew the metal in 13 of 15 that did (7 if every adsorbate crowds every other, and 4 in RPBE), though two of those were only a Cu precursor's own decomposition. The count stayed at 13 until more of nitrogen's steps were added, which made it 14, but that came after these results had been seen, so the gain is no test. It grew the metal in just 2 of 12 more that had been set aside as poorer tests. It grew a conducting nitride in 2 of 10 that did, and only from 450 °C. Of 28 that gave an oxide, another nitride or nothing, it wrongly grew the conductor in 11 (4 with that crowding), and nothing in 14. With O₂ or O₃ as the only co-reactant, all 12 processes of Co, Cu, Ni and W really gave oxides, but it gave the metal in 7. It was off by a mean 122 K (23% of the absolute temperature; +89 K with its sign) in 11 lowest reported temperatures of growth, most of all on the nitrides, against 79 K for guessing their median. In 11 temperatures of decomposition, many only bounds and none on Cu or Ni, it was off by 264 K (51%; +264 K), or 135 K (26%; +84 K) with graphite, against 66 K. Those figures count as 650 °C the 2 that didn't grow below that, and the 7 that didn't decompose (1 with graphite)."], "members": [{"member": "Ni(CH2CHCH2)2", "note": "With shared crowding, 673 K. Any metal from the precursor by itself grows at this compound face's rates, though it would soon cover the face, so such growth may be false. The precursor's carbon has no sink in the model's main runs, so any that stays shuts the face, and limits the growth by assumption. A lack of deposition by the precursor alone, or a window's upper end, is therefore no sign that it's stable. In the other limit, if its carbon can also become graphite with no barrier, which may be too easy, the precursor alone first goes on depositing at 325 °C in rev-vdW-DF2. Only bare C atoms and chains become graphite, so any other fragments can jam the face, and delay that by over 100 K.", "RPBE": 623.0}, {"member": "Ni(CH2CHCH2)Cp", "note": "No temperature can be given in rev-vdW-DF2, r²SCAN+rVV10 and optB88-vdW. With shared crowding, 923 K. The precursor's carbon has no sink in the model's main runs, so any that stays shuts the face, and limits the growth by assumption. A lack of deposition by the precursor alone, or a window's upper end, is therefore no sign that it's stable. In the other limit, if its carbon can also become graphite with no barrier, which may be too easy, the precursor alone still stops up to 650 °C in rev-vdW-DF2. Other residues, or fragments that don't reach bare C, can still shut the face, so that is no sign of stability either.", "RPBE": 923.0}, {"member": "Ni(CO)4", "note": "No temperature can be given in RPBE. Any metal from the precursor by itself grows at this compound face's rates, though it would soon cover the face, so such growth may be false. The precursor's carbon has no sink in the model's main runs, so any that stays shuts the face, and limits the growth by assumption. A lack of deposition by the precursor alone, or a window's upper end, is therefore no sign that it's stable. In the other limit, if its carbon can also become graphite with no barrier, which may be too easy, the precursor alone first goes on depositing at 250 °C in rev-vdW-DF2. Only bare C atoms and chains become graphite, so any other fragments can jam the face, and delay that by over 100 K.", "rev-vdW-DF2": 523.0, "r²SCAN+rVV10": 548.0, "optB88-vdW": 548.0}, {"member": "Ni(EtCp)2", "note": "No temperature can be given in RPBE. With shared crowding, none. Any metal from the precursor by itself grows at this compound face's rates, though it would soon cover the face, so such growth may be false. The precursor's carbon has no sink in the model's main runs, so any that stays shuts the face, and limits the growth by assumption. A lack of deposition by the precursor alone, or a window's upper end, is therefore no sign that it's stable. In the other limit, if its carbon can also become graphite with no barrier, which may be too easy, the precursor alone first goes on depositing at 325 °C in rev-vdW-DF2. Only bare C atoms and chains become graphite, so any other fragments can jam the face, and delay that by over 100 K.", "r²SCAN+rVV10": 698.0, "optB88-vdW": 573.0}, {"member": "Ni(Me-amd)2", "note": "With shared crowding, 448 K. Any metal from the precursor by itself grows at this compound face's rates, though it would soon cover the face, so such growth may be false. As the precursor lands, a ligand already lets go of much of its hold on the metal, so its binding includes that, and its first barriers aren't those of the whole molecule. Whether a search finds such a form is partly chance, and can make similar precursors' binding differ by over 2 eV. The precursor's carbon has no sink in the model's main runs, so any that stays shuts the face, and limits the growth by assumption. A lack of deposition by the precursor alone, or a window's upper end, is therefore no sign that it's stable. In the other limit, if its carbon can also become graphite with no barrier, which may be too easy, the precursor alone first goes on depositing at 150 °C in rev-vdW-DF2. Only bare C atoms and chains become graphite, so any other fragments can jam the face, and delay that by over 100 K.", "rev-vdW-DF2": 423.0, "r²SCAN+rVV10": 423.0, "optB88-vdW": 448.0, "RPBE": 523.0}, {"member": "Ni(acac)2", "note": "No temperature can be given in rev-vdW-DF2, r²SCAN+rVV10, optB88-vdW and RPBE. Any metal from the precursor by itself grows at this compound face's rates, though it would soon cover the face, so such growth may be false. The precursor's carbon has no sink in the model's main runs, so any that stays shuts the face, and limits the growth by assumption. A lack of deposition by the precursor alone, or a window's upper end, is therefore no sign that it's stable. In the other limit, if its carbon can also become graphite with no barrier, which may be too easy, the precursor alone still stops up to 650 °C in rev-vdW-DF2. Other residues, or fragments that don't reach bare C, can still shut the face, so that is no sign of stability either. Near or below the simulated amounts of O*, DFT's layers rebuild the face or react, so their saturation is unsure, and a real face may go on reacting."}, {"member": "Ni(dmap)2", "note": "No temperature can be given in rev-vdW-DF2, r²SCAN+rVV10, optB88-vdW and RPBE. As the precursor lands, a ligand already lets go of much of its hold on the metal, so its binding includes that, and its first barriers aren't those of the whole molecule. Whether a search finds such a form is partly chance, and can make similar precursors' binding differ by over 2 eV. The precursor's carbon has no sink in the model's main runs, so any that stays shuts the face, and limits the growth by assumption. A lack of deposition by the precursor alone, or a window's upper end, is therefore no sign that it's stable. In the other limit, if its carbon can also become graphite with no barrier, which may be too easy, the precursor alone still stops up to 650 °C in rev-vdW-DF2. Other residues, or fragments that don't reach bare C, can still shut the face, so that is no sign of stability either. Near or below the simulated amounts of O*, DFT's layers rebuild the face or react, so their saturation is unsure, and a real face may go on reacting."}, {"member": "Ni(iPr-amd)2", "note": "No temperature can be given in RPBE. Any metal from the precursor by itself grows at this compound face's rates, though it would soon cover the face, so such growth may be false. At 550 to 600 °C in optB88-vdW the deposit rises in step with the precursor's dose, though the precursor alone deposits almost nothing. That run has only the shared steps, and may crowd the precursor's own O, N or Si differently, so either result may be false. As the precursor lands, a ligand already lets go of much of its hold on the metal, so its binding includes that, and its first barriers aren't those of the whole molecule. Whether a search finds such a form is partly chance, and can make similar precursors' binding differ by over 2 eV. The precursor's carbon has no sink in the model's main runs, so any that stays shuts the face, and limits the growth by assumption. A lack of deposition by the precursor alone, or a window's upper end, is therefore no sign that it's stable. In the other limit, if its carbon can also become graphite with no barrier, which may be too easy, the precursor alone first goes on depositing at 375 °C in rev-vdW-DF2. Only bare C atoms and chains become graphite, so any other fragments can jam the face, and delay that by over 100 K.", "rev-vdW-DF2": 648.0, "r²SCAN+rVV10": 698.0, "optB88-vdW": 673.0}, {"member": "Ni(iPr-dad)2", "note": "No temperature can be given in RPBE. With shared crowding, none. Any metal from the precursor by itself grows at this compound face's rates, though it would soon cover the face, so such growth may be false. The precursor's carbon has no sink in the model's main runs, so any that stays shuts the face, and limits the growth by assumption. A lack of deposition by the precursor alone, or a window's upper end, is therefore no sign that it's stable. In the other limit, if its carbon can also become graphite with no barrier, which may be too easy, the precursor alone first goes on depositing at 375 °C in rev-vdW-DF2. Only bare C atoms and chains become graphite, so any other fragments can jam the face, and delay that by over 100 K.", "rev-vdW-DF2": 648.0, "r²SCAN+rVV10": 698.0, "optB88-vdW": 673.0}, {"member": "Ni(tmeda)Cl2", "note": "No temperature can be given in r²SCAN+rVV10. With shared crowding, 898 K. Any metal from the precursor by itself grows at this compound face's rates, though it would soon cover the face, so such growth may be false. The precursor's carbon has no sink in the model's main runs, so any that stays shuts the face, and limits the growth by assumption. A lack of deposition by the precursor alone, or a window's upper end, is therefore no sign that it's stable. In the other limit, if its carbon can also become graphite with no barrier, which may be too easy, the precursor alone first goes on depositing at 650 °C in rev-vdW-DF2. Only bare C atoms and chains become graphite, so any other fragments can jam the face, and delay that by over 100 K. Each functional takes free Ni(tmeda)Cl2 at its own lowest spin, with 0 unpaired electrons in rev-vdW-DF2, but 2 in r²SCAN+rVV10 and 2 in RPBE. On the face they all began from rev-vdW-DF2's spin, so one that favours another may bind it too weakly, by up to several tenths of an eV.", "rev-vdW-DF2": 923.0, "optB88-vdW": 898.0, "RPBE": 848.0}, {"member": "NiCp(NO)", "note": "No temperature can be given in rev-vdW-DF2, r²SCAN+rVV10, optB88-vdW and RPBE. With shared crowding, 798 K. The precursor's carbon has no sink in the model's main runs, so any that stays shuts the face, and limits the growth by assumption. A lack of deposition by the precursor alone, or a window's upper end, is therefore no sign that it's stable. In the other limit, if its carbon can also become graphite with no barrier, which may be too easy, the precursor alone still stops up to 650 °C in rev-vdW-DF2. Other residues, or fragments that don't reach bare C, can still shut the face, so that is no sign of stability either. Near or below the simulated amounts of N* and O*, DFT's layers rebuild the face or react, so their saturation is unsure, and a real face may go on reacting."}, {"member": "NiCp2", "note": "No temperature can be given in RPBE. With shared crowding, 823 K. The precursor's carbon has no sink in the model's main runs, so any that stays shuts the face, and limits the growth by assumption. A lack of deposition by the precursor alone, or a window's upper end, is therefore no sign that it's stable. In the other limit, if its carbon can also become graphite with no barrier, which may be too easy, the precursor alone first goes on depositing at 525 °C in rev-vdW-DF2. Only bare C atoms and chains become graphite, so any other fragments can jam the face, and delay that by over 100 K.", "rev-vdW-DF2": 798.0, "r²SCAN+rVV10": 773.0, "optB88-vdW": 773.0}]}, {"quantity": "the width of the film's window of self-limited growth up to 400 °C, in K (25 for each temperature in it)", "methods_and_checks": ["Our own mean-field simulations of thermal ALD on one face of the film, every 25 °C from 50 to 650 °C, with rate constants from plane-wave DFT: rev-vdW-DF2's structures and vibrations, and each functional's single points. Doses are 10 Pa of the precursor for 2 s and 100 Pa of each co-reactant for 10 s. optB88-vdW is close kin to rev-vdW-DF2, and RPBE has no dispersion, which can give a molecule a false barrier to landing. The model has only the film's own surface and buries free carbon only where a quantity says so, so it can miss the decomposition that ends a real window. It assumes that by-products never return, so that an uphill cycle can run, that a dose of Si or B limits itself, and that just one layer of a compound film can react in a cycle, and mixes freely. It also assumes that H and a co-reactant's own species don't crowd the precursor's, though in DFT's layers they do. Many windows rest on that, so a note gives rev-vdW-DF2's value with shared crowding where it differs. Each cycle has its own list of steps, whose choice can change a carbon-bearing precursor's growth hundreds of times, and decide whether there is any. A full layer can jam, since a step's products need their whole size in it, which can give a false lack of growth. Growth can be very sensitive to those sizes: making one residue 7% smaller cut one cycle's a hundredfold, and giving fragments that differ only in H their own sizes, in place of one, moved some onsets by over 200 K, in several functionals alike. Growth counts as the film's where it's near its composition, the precursor doesn't go on depositing with its residues, and no one foreign solid stays favoured, with over one atom a nm² of its foreign elements on the face, through all the doses (in unlimited growth, the precursor's) of the last cycle, or of most of the last ones where they swing. One usually is after some dose, so a real film may be impure. Growth doesn't count as self-limited where a longer dose of the precursor, or of a co-reactant with Al or Zn, was found to raise the deposit steeply, to several layers. All four functionals put every checked deposition from a halide, a carbonyl or RuO4 too far uphill, by about half of its enthalpy's mean size, so a lack of growth, or etching, may be false even where they agree. This model missed our pass mark against published processes (70% of each outcome right, and temperatures within 50 K, better than guessing their median and 75% in order). So did an earlier version, whose cases guided its changes. It ran at its own doses, on flat faces, and is fitted to no case, but wasn't built blind to any. Growth counted, self-limited or not, at any temperature that the paper tried, unless one foreign solid stayed favoured. The figures are rev-vdW-DF2's. Its new cases are too few for a pass. Of 6 processes that grew the metal, it grew it in 3, but all of those are just old cases with one more dose. In 6 that grew an oxide or a nitride, it grew no metal, but nothing else either. For 7 precursors, its temperatures of decomposition were a mean 219 K from the published ones (42% of the absolute temperature; +162 K with its sign), or 120 K (23%; +40 K) if their carbon can become graphite, against 85 K for guessing their median. Many of the published ones are only upper bounds, and one is disputed. On the old cases, which are no test of the changes, it grew the metal in 19 of the 24 that did (RPBE in 4, and rev-vdW-DF2 in 2 if every adsorbate crowds every other), and wrongly in 3 of the 11 that didn't. It was off by 78 K (16%; +58 K) in 18 lowest reported temperatures of growth, against 47 K for guessing, and by 267 K (50%; +255 K) in 8 of decomposition, or 126 K (24%; +37 K) with graphite, against 86 K. Temperatures outside 50 to 650 °C count as those ends, and without graphite 9 of the 15 precursors didn't decompose below 650 °C. Most of the processes that grew the metal burn the ligands of Ru, Rh or Ir, and none confirms the model's growth from a chloride, or of a silicide or an aluminide. The model also missed our pass mark on published processes for Co, Cu, Ni, Pt, W and four nitrides, with no silicide or aluminide among them. They were listed beforehand, but the model was then changed after runs on closely related cycles, and a few weren't calculated. In rev-vdW-DF2 it grew the metal in 13 of 15 that did (7 if every adsorbate crowds every other, and 4 in RPBE), though two of those were only a Cu precursor's own decomposition. The count stayed at 13 until more of nitrogen's steps were added, which made it 14, but that came after these results had been seen, so the gain is no test. It grew the metal in just 2 of 12 more that had been set aside as poorer tests. It grew a conducting nitride in 2 of 10 that did, and only from 450 °C. Of 28 that gave an oxide, another nitride or nothing, it wrongly grew the conductor in 11 (4 with that crowding), and nothing in 14. With O₂ or O₃ as the only co-reactant, all 12 processes of Co, Cu, Ni and W really gave oxides, but it gave the metal in 7. It was off by a mean 122 K (23% of the absolute temperature; +89 K with its sign) in 11 lowest reported temperatures of growth, most of all on the nitrides, against 79 K for guessing their median. In 11 temperatures of decomposition, many only bounds and none on Cu or Ni, it was off by 264 K (51%; +264 K), or 135 K (26%; +84 K) with graphite, against 66 K. Those figures count as 650 °C the 2 that didn't grow below that, and the 7 that didn't decompose (1 with graphite)."], "members": [{"member": "Ni(CH2CHCH2)2", "note": "Any metal from the precursor by itself grows at this compound face's rates, though it would soon cover the face, so such growth may be false. The precursor's carbon has no sink in the model's main runs, so any that stays shuts the face, and limits the growth by assumption. A lack of deposition by the precursor alone, or a window's upper end, is therefore no sign that it's stable. In the other limit, if its carbon can also become graphite with no barrier, which may be too easy, the precursor alone first goes on depositing at 325 °C in rev-vdW-DF2. Only bare C atoms and chains become graphite, so any other fragments can jam the face, and delay that by over 100 K. At 275 °C in RPBE, where no growth is given, Ni starts to deposit within 200 more cycles, though perhaps not as the pure film. A functional was run so long at one temperature at most, so growth may start late at others too.", "rev-vdW-DF2": 0.0, "r²SCAN+rVV10": 0.0, "optB88-vdW": 0.0, "RPBE": 0.0}, {"member": "Ni(CH2CHCH2)Cp", "note": "The precursor's carbon has no sink in the model's main runs, so any that stays shuts the face, and limits the growth by assumption. A lack of deposition by the precursor alone, or a window's upper end, is therefore no sign that it's stable. In the other limit, if its carbon can also become graphite with no barrier, which may be too easy, the precursor alone still stops up to 650 °C in rev-vdW-DF2. Other residues, or fragments that don't reach bare C, can still shut the face, so that is no sign of stability either. ", "rev-vdW-DF2": 0.0, "r²SCAN+rVV10": 0.0, "optB88-vdW": 0.0, "RPBE": 0.0}, {"member": "Ni(CO)4", "note": "Any metal from the precursor by itself grows at this compound face's rates, though it would soon cover the face, so such growth may be false. The precursor's carbon has no sink in the model's main runs, so any that stays shuts the face, and limits the growth by assumption. A lack of deposition by the precursor alone, or a window's upper end, is therefore no sign that it's stable. In the other limit, if its carbon can also become graphite with no barrier, which may be too easy, the precursor alone first goes on depositing at 250 °C in rev-vdW-DF2. Only bare C atoms and chains become graphite, so any other fragments can jam the face, and delay that by over 100 K.", "rev-vdW-DF2": 0.0, "r²SCAN+rVV10": 0.0, "optB88-vdW": 0.0, "RPBE": 0.0}, {"member": "Ni(EtCp)2", "note": "Any metal from the precursor by itself grows at this compound face's rates, though it would soon cover the face, so such growth may be false. The precursor's carbon has no sink in the model's main runs, so any that stays shuts the face, and limits the growth by assumption. A lack of deposition by the precursor alone, or a window's upper end, is therefore no sign that it's stable. In the other limit, if its carbon can also become graphite with no barrier, which may be too easy, the precursor alone first goes on depositing at 325 °C in rev-vdW-DF2. Only bare C atoms and chains become graphite, so any other fragments can jam the face, and delay that by over 100 K.", "rev-vdW-DF2": 0.0, "r²SCAN+rVV10": 0.0, "optB88-vdW": 0.0, "RPBE": 0.0}, {"member": "Ni(Me-amd)2", "note": "Any metal from the precursor by itself grows at this compound face's rates, though it would soon cover the face, so such growth may be false. As the precursor lands, a ligand already lets go of much of its hold on the metal, so its binding includes that, and its first barriers aren't those of the whole molecule. Whether a search finds such a form is partly chance, and can make similar precursors' binding differ by over 2 eV. The precursor's carbon has no sink in the model's main runs, so any that stays shuts the face, and limits the growth by assumption. A lack of deposition by the precursor alone, or a window's upper end, is therefore no sign that it's stable. In the other limit, if its carbon can also become graphite with no barrier, which may be too easy, the precursor alone first goes on depositing at 150 °C in rev-vdW-DF2. Only bare C atoms and chains become graphite, so any other fragments can jam the face, and delay that by over 100 K.", "rev-vdW-DF2": 0.0, "r²SCAN+rVV10": 0.0, "optB88-vdW": 0.0, "RPBE": 0.0}, {"member": "Ni(PF3)4", "rev-vdW-DF2": 0.0, "r²SCAN+rVV10": 0.0, "optB88-vdW": 0.0, "RPBE": 0.0}, {"member": "Ni(acac)2", "note": "Any metal from the precursor by itself grows at this compound face's rates, though it would soon cover the face, so such growth may be false. The precursor's carbon has no sink in the model's main runs, so any that stays shuts the face, and limits the growth by assumption. A lack of deposition by the precursor alone, or a window's upper end, is therefore no sign that it's stable. In the other limit, if its carbon can also become graphite with no barrier, which may be too easy, the precursor alone still stops up to 650 °C in rev-vdW-DF2. Other residues, or fragments that don't reach bare C, can still shut the face, so that is no sign of stability either. At 350 and 400 °C in r²SCAN+rVV10 the cycles don't settle, but swing, and their mean is given. Such swings need the model's uniform layer, and may not be real. Near or below the simulated amounts of O*, DFT's layers rebuild the face or react, so their saturation is unsure, and a real face may go on reacting.", "rev-vdW-DF2": 0.0, "r²SCAN+rVV10": 0.0, "optB88-vdW": 0.0, "RPBE": 0.0}, {"member": "Ni(dmap)2", "note": "As the precursor lands, a ligand already lets go of much of its hold on the metal, so its binding includes that, and its first barriers aren't those of the whole molecule. Whether a search finds such a form is partly chance, and can make similar precursors' binding differ by over 2 eV. The precursor's carbon has no sink in the model's main runs, so any that stays shuts the face, and limits the growth by assumption. A lack of deposition by the precursor alone, or a window's upper end, is therefore no sign that it's stable. In the other limit, if its carbon can also become graphite with no barrier, which may be too easy, the precursor alone still stops up to 650 °C in rev-vdW-DF2. Other residues, or fragments that don't reach bare C, can still shut the face, so that is no sign of stability either. Near or below the simulated amounts of O*, DFT's layers rebuild the face or react, so their saturation is unsure, and a real face may go on reacting.", "rev-vdW-DF2": 0.0, "r²SCAN+rVV10": 0.0, "optB88-vdW": 0.0, "RPBE": 0.0}, {"member": "Ni(iPr-amd)2", "note": "Any metal from the precursor by itself grows at this compound face's rates, though it would soon cover the face, so such growth may be false. At 550 to 600 °C in optB88-vdW the deposit rises in step with the precursor's dose, though the precursor alone deposits almost nothing. That run has only the shared steps, and may crowd the precursor's own O, N or Si differently, so either result may be false. As the precursor lands, a ligand already lets go of much of its hold on the metal, so its binding includes that, and its first barriers aren't those of the whole molecule. Whether a search finds such a form is partly chance, and can make similar precursors' binding differ by over 2 eV. The precursor's carbon has no sink in the model's main runs, so any that stays shuts the face, and limits the growth by assumption. A lack of deposition by the precursor alone, or a window's upper end, is therefore no sign that it's stable. In the other limit, if its carbon can also become graphite with no barrier, which may be too easy, the precursor alone first goes on depositing at 375 °C in rev-vdW-DF2. Only bare C atoms and chains become graphite, so any other fragments can jam the face, and delay that by over 100 K.", "rev-vdW-DF2": 0.0, "r²SCAN+rVV10": 0.0, "optB88-vdW": 0.0, "RPBE": 0.0}, {"member": "Ni(iPr-dad)2", "note": "Any metal from the precursor by itself grows at this compound face's rates, though it would soon cover the face, so such growth may be false. The precursor's carbon has no sink in the model's main runs, so any that stays shuts the face, and limits the growth by assumption. A lack of deposition by the precursor alone, or a window's upper end, is therefore no sign that it's stable. In the other limit, if its carbon can also become graphite with no barrier, which may be too easy, the precursor alone first goes on depositing at 375 °C in rev-vdW-DF2. Only bare C atoms and chains become graphite, so any other fragments can jam the face, and delay that by over 100 K. ", "rev-vdW-DF2": 0.0, "r²SCAN+rVV10": 0.0, "optB88-vdW": 0.0, "RPBE": 0.0}, {"member": "Ni(tmeda)Cl2", "note": "Any metal from the precursor by itself grows at this compound face's rates, though it would soon cover the face, so such growth may be false. The precursor's carbon has no sink in the model's main runs, so any that stays shuts the face, and limits the growth by assumption. A lack of deposition by the precursor alone, or a window's upper end, is therefore no sign that it's stable. In the other limit, if its carbon can also become graphite with no barrier, which may be too easy, the precursor alone first goes on depositing at 650 °C in rev-vdW-DF2. Only bare C atoms and chains become graphite, so any other fragments can jam the face, and delay that by over 100 K. Each functional takes free Ni(tmeda)Cl2 at its own lowest spin, with 0 unpaired electrons in rev-vdW-DF2, but 2 in r²SCAN+rVV10 and 2 in RPBE. On the face they all began from rev-vdW-DF2's spin, so one that favours another may bind it too weakly, by up to several tenths of an eV. In rev-vdW-DF2 at 250 to 400 °C a dose converts or removes nearly all of the main solid in the one layer within reach, so with a deeper reach it might go on.", "rev-vdW-DF2": 0.0, "r²SCAN+rVV10": 0.0, "optB88-vdW": 0.0, "RPBE": 0.0}, {"member": "NiCl2", "note": "At 250 and 400 °C in optB88-vdW the deposit's ratio of Si to Ni is over an eighth off 1, so some or all of it is another silicide or the metal, though it counts as NiSi. For this halide the functionals may err downhill. rev-vdW-DF2's enthalpy of NiCl2(g) → Ni(s) + Cl2(g) at 25 °C is 0.29 eV, 63% under CCSD(T)'s 0.78 (which uses the metal's measured sublimation), and optB88-vdW's is near it. So their growth, above all by the precursor alone, may be false or begin too cold. Any metal from the precursor by itself grows at this compound face's rates, though it would soon cover the face, so such growth may be false. In rev-vdW-DF2 NiCl2's dose is over 10,000 times its vapour pressure at 50 to 275 °C, so it would probably just condense there. The model doesn't let it, so any growth there may be false. In rev-vdW-DF2 at 150 to 400 °C a dose converts or removes nearly all of the main solid in the one layer within reach, so with a deeper reach it might go on.", "rev-vdW-DF2": 0.0, "r²SCAN+rVV10": 0.0, "RPBE": 0.0}, {"member": "NiCp(NO)", "note": "The precursor's carbon has no sink in the model's main runs, so any that stays shuts the face, and limits the growth by assumption. A lack of deposition by the precursor alone, or a window's upper end, is therefore no sign that it's stable. In the other limit, if its carbon can also become graphite with no barrier, which may be too easy, the precursor alone still stops up to 650 °C in rev-vdW-DF2. Other residues, or fragments that don't reach bare C, can still shut the face, so that is no sign of stability either. Near or below the simulated amounts of N* and O*, DFT's layers rebuild the face or react, so their saturation is unsure, and a real face may go on reacting.", "rev-vdW-DF2": 0.0, "r²SCAN+rVV10": 0.0, "optB88-vdW": 0.0, "RPBE": 0.0}, {"member": "NiCp2", "note": "The precursor's carbon has no sink in the model's main runs, so any that stays shuts the face, and limits the growth by assumption. A lack of deposition by the precursor alone, or a window's upper end, is therefore no sign that it's stable. In the other limit, if its carbon can also become graphite with no barrier, which may be too easy, the precursor alone first goes on depositing at 525 °C in rev-vdW-DF2. Only bare C atoms and chains become graphite, so any other fragments can jam the face, and delay that by over 100 K. ", "rev-vdW-DF2": 0.0, "r²SCAN+rVV10": 0.0, "optB88-vdW": 0.0, "RPBE": 0.0}]}]}